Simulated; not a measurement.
{"title": "Diffusion of Zn through TiB₂, as an interstitial", "series": ["Guests in TiB₂, between the sites", "Zn in conducting borides, oxides and phosphides, between the sites"], "method": "Plane-wave PAW DFT in our DFT code, in a neutral periodic cell of the ideal crystal, of fixed size, at 0 K, with no zero-point energy or spin–orbit coupling. The learned potential PET-OMat-S 1.0 proposed starting structures, and gives none of the values. r²SCAN relaxed them with quicker settings: a 2×2×2 k-mesh, a smearing of 0.2 eV, coarser grids, larger cores for a host's late metals, and plane waves that fade out around 390 eV. r²SCAN's energies are single points at those structures, on a 6×6×5 mesh (interpolated from a coarser one) with that cutoff at 390 eV and a search for lower electronic and magnetic states, and are extrapolated from a smearing of 0.1 eV to none. PBEsol, RPBE and optB86b-vdW gave single points on the coarse mesh, with spin only where r²SCAN has moments and with those structures stretched to each one's own lattice, and take r²SCAN's correction for the mesh.", "search": "The potential found 15 forms and tried 61 paths between them. r²SCAN then made 23 relaxations, screened the saddles that could matter by single points, and made 10 climbing-image elastic bands, from bent starts. No saddle's vibrations were calculated. The search lets the guest push out a host atom that stays near, but adds no other defect to the ideal crystal. This is diffusion through the perfect lattice, while in a real film grain boundaries are often much faster.", "definitions": "The migration barrier is the highest saddle of the lowest path found on which the guest can travel without end, over the defect's lowest form. The highest saddle over the guest's own element is the solution energy plus the barrier. The guest comes from hexagonal close-packed Zn. A relaxation volume is by how much the defect would swell the crystal at a fixed shape (which the bulk modulus also assumes), and directions are on the conventional cell's three axes.", "known_errors": "Interstitials' barriers in compounds haven't been checked against measurements. In tests, a final mesh 1.6 times as dense moved 9 barriers by 0.01 eV on average (0.4% of their size, and 0.03 eV at most), and 21 vacancies' formation energies by 0.03 eV on average (1.4% of their size, and 0.13 eV at most). Cells of twice the size moved 14 barriers by 0.09 eV on average (3.0% of their size, and 0.39 eV at most), and 12 vacancies' formation energies by 0.07 eV on average (2.3% of their size, and 0.29 eV at most). VASP in our DFT code's place moved 7 barriers by 0.01 eV on average (0.3% of their size, and 0.02 eV at most), and 4 vacancies' formation energies by 0.01 eV on average (0.3% of their size, and 0.02 eV at most). The search can miss a lower path or form. Of 53 routes that a test searched again, twice as hard and with other potentials, 4 ended with a saddle or a resting form over 0.1 eV lower, and 2 with one that much higher, by up to 23% of the barrier. ", "host": {"name": "TiB₂", "structure": "AlB₂ type", "space_group": "P6/mmm (191)", "r²SCAN lattice constants, Å": [3.025, 3.025, 3.222], "r²SCAN bulk modulus, GPa": 263, "supercell": "192 sites, at least 12.1 Å from their images", "formation energy, eV per atom": {"r²SCAN": -1.12, "PBEsol": -1.13, "RPBE": -1.04, "optB86b-vdW": -1.1}, "r²SCAN mean Bader charges, e": {"Ti": 1.54, "B": -0.77}, "r²SCAN chemical potentials, in eV from the pure elements'": {"Ti-rich": {"Ti": 0.0, "B": -1.68}, "B-rich": {"Ti": -3.36, "B": 0.0}}}, "values": {"migration barrier, eV": {"r²SCAN": 1.88, "PBEsol": 1.89, "RPBE": 1.85, "optB86b-vdW": 1.79}, "solution energy, eV": {"r²SCAN": 8.92, "PBEsol": 8.77, "RPBE": 8.78, "optB86b-vdW": 8.76}, "highest saddle over the guest's own element, eV": {"r²SCAN": 10.8, "PBEsol": 10.66, "RPBE": 10.62, "optB86b-vdW": 10.55}, "directions": "That barrier is for travel within the (0 0 1) plane or any equivalent.", "migration barrier in all three dimensions, eV": {"r²SCAN": 2.43, "PBEsol": 2.29, "RPBE": 2.31, "optB86b-vdW": 2.27}, "with the guest never resting on a host atom's site": {"lowest such form over the lowest of all, eV": {"r²SCAN": 1.71, "PBEsol": 1.64, "RPBE": 1.65, "optB86b-vdW": 1.58}, "migration barrier from that form, eV": {"r²SCAN": 0.16, "PBEsol": 0.25, "RPBE": 0.2, "optB86b-vdW": 0.21}}, "agreement": "r²SCAN, PBEsol, RPBE and optB86b-vdW put the migration barrier from 1.79 to 1.89 eV, a spread of 5% of r²SCAN's value."}, "rates": {"about": "Each is log₁₀ of a rate in s⁻¹, as ν exp(−E/kT) with that functional's energy. ν is 3.9 THz, the frequency in a sine-shaped well of the limiting hop's r²SCAN height, length and mass. That leaves out the entropy and the number of equivalent hops, which can add two or more decades, and an error of 0.1 eV is 0.75 decades at 400 °C.", "one interstitial's passages over the highest saddle": {"100 °C": {"r²SCAN": -12.8, "PBEsol": -12.9, "RPBE": -12.3, "optB86b-vdW": -11.6}, "400 °C": {"r²SCAN": -1.5, "PBEsol": -1.5, "RPBE": -1.2, "optB86b-vdW": -0.8}, "800 °C": {"r²SCAN": 3.8, "PBEsol": 3.7, "RPBE": 3.9, "optB86b-vdW": 4.2}}}, "the lowest form, in r²SCAN": {"form": "The guest is on a site of B, 0.03 Å from its centre. An atom of B (2.0 Å from the guest) lies off the sites, 1.7 Å from an atom of B.", "guest's nearest atoms' distances, Å": {"B": [1.92, 1.94, 1.94, 2.02], "Ti": [2.43, 2.46, 2.48, 2.48]}, "guest's Bader charge, e": -0.34, "guest's Bader volume, Å³": 10.8, "guest's moment, μB": 0.0, "relaxation volume, Å³": 19.1, "atoms around the guest (x y z from it, Å)": "B 0.00 1.92 -0.01; B 1.69 -0.95 0.04; B -1.69 -0.95 0.04; B 0.00 1.18 -1.64; Ti 0.00 -1.81 -1.63; Ti 0.00 -1.80 1.67; Ti -1.57 0.91 1.68; Ti 1.57 0.91 1.68; Ti 1.88 0.88 -1.60; Ti -1.88 0.88 -1.60; B 1.54 -2.64 0.03; B -1.54 -2.64 0.03; B 1.57 2.66 0.06; B -1.57 2.66 0.06; B -3.10 -0.01 0.08; B 3.10 -0.01 0.08; B 0.00 0.04 -3.11; B 0.00 0.01 3.23; B 0.00 -3.49 0.03"}, "the highest saddle, in r²SCAN": {"on a hop in which": "the guest moves 0.85 Å", "guest's nearest atoms' distances, Å": {"B": [1.94, 1.94, 2.09, 2.09], "Ti": [2.06, 2.06, 2.38]}, "guest's Bader charge, e": -0.08, "guest's Bader volume, Å³": 9.7, "guest's moment, μB": 0.0, "relaxation volume, Å³": 18.9, "atoms around the guest (x y z from it, Å)": "B 0.51 0.29 -1.84; B 0.51 0.29 1.85; Ti -1.36 1.55 0.00; Ti 0.66 -1.95 0.00; B -1.05 -0.61 -1.70; B -1.05 -0.61 1.70; Ti 2.06 1.19 0.00; B 0.46 2.05 -1.65; B 0.46 2.05 1.65; B 2.00 -0.63 -1.65; B 2.00 -0.63 1.65; Ti -2.52 -1.46 0.00; B -1.02 -2.37 -1.64; B -2.57 0.30 -1.64; B -1.02 -2.37 1.64; B -2.57 0.30 1.64"}, "path": {"about": "Energies here are r²SCAN's with the quicker settings, over form A, which is the lowest with the final ones. These hops can be repeated without end, and each round advances the guest by 1.51 Å along [1 1 0] on average.", "forms": {"A": {"energy, eV": 0.0, "form": "The guest is on a site of B, 0.03 Å from its centre. An atom of B (2.0 Å from the guest) lies off the sites, 1.7 Å from an atom of B."}, "B": {"energy, eV": 1.72, "form": "The guest lies off the sites, 1.61 Å from the nearest."}, "C": {"energy, eV": 1.85, "form": "The guest lies off the sites, 1.51 Å from the nearest."}}, "hops": [{"from": "B", "to": "C", "in which": "the guest moves 0.85 Å", "top, eV": 1.87}, {"from": "C", "to": "B", "in which": "the guest moves 0.85 Å", "top, eV": 1.87}]}, "run_times": ["r²SCAN relaxation of the perfect supercell, in our DFT code (192 atoms): 76 s on 16 vCPUs (AMD EPYC).", "r²SCAN single points at the full cutoff, on the fine mesh with a search for lower electronic states, and on the coarse mesh, in our DFT code (192 atoms): 831 s on 16 vCPUs (Intel Xeon).", "single points in PBEsol, RPBE, optB86b-vdW, in our DFT code (192 atoms): 170 s on 8 vCPUs (AMD EPYC).", "relaxations of a reference crystal or molecule in each functional, in our DFT code, 8 runs (2 to 36 atoms): 5 to 49 s each on 8 vCPUs (AMD EPYC).", "a search for forms and paths with the learned potential PET-OMat-S 1.0, which only proposes structures (193 atoms): 2,136 s on 8 vCPUs (AMD EPYC).", "a stretch of the search for the lowest path, which is many r²SCAN relaxations and elastic bands, in our DFT code (193 atoms): 345 s on one H100.", "r²SCAN single points at the full cutoff, on the fine mesh with a search for lower electronic states, and on the coarse mesh, in our DFT code, 4 runs (193 atoms): 32 to 55 s each on one H100.", "single points in PBEsol, RPBE, optB86b-vdW, in our DFT code (193 atoms): 28 s on one H100."]}